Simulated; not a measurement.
{"series": "Selective deposition: MoCl₅ [molybdenum pentachloride] on a layer of hexyne [3-hexyne] on each surface", "what_changes": "the surface", "about": "These values are gathered from the members' own records, and the series may have further members that aren't given here. A pair of members is compared in the methods that have both. The methods disagree on it if two put it in opposite orders, each by more than any stated margin, and it's otherwise too close to tell if one is within that margin. Signs are counted likewise. A percentage is null where the mean size is within the margin. Agreement between methods doesn't show that they're right.", "quantities": [{"quantity": "the whole precursor's adsorption energy on the full layer, in eV", "methods_and_checks": ["Plane-wave PAW DFT on slabs in the DFT code. Learned potentials proposed the structures, r²SCAN+rVV10 converged them, and any other method is a single point on those. Energies have no zero-point terms. Each member has the fastest of its searched reactions, by transition-state theory at 250 °C and 10 Pa, so the sort can change along the series. A product can fall back until its by-product leaves, or until a further step uses it up, which is assumed to take a second. An H atom that splits off an arriving molecule on a metal is assumed not to return. The layer is one packing in a small periodic cell, on an ideal slab, and a missing molecule repeats in every cell. A real layer has a range of gaps, and boundaries and dirt, and can spread aside to make room. A co-reactant can also change it, as by hydrolysing a silane's remaining ligands. So these numbers don't say whether a real film grows. No barrier in a layer has been checked against a measurement. Forty cases on layers were searched again, from another seed and with twice the effort. In r²SCAN+rVV10, 76 bound states moved by 0.06 eV on average (5% of the binding), and three were lower by 0.2 to 0.9 eV. 126 reactions' tops moved by 0.15 eV (13% of their mean distance from the gas's level): 12 were lower by 0.2 to 1.3 eV, and 14 higher by 0.2 to 1.0. So the fastest rate at 250 °C moved over a hundredfold on 17 of 75 faces. Both searches share their potentials and their rules for sites, and can miss the same path. These are calculated steps on ideal slabs, and no forecast of whether or where a film grows, even where the methods agree. A rule that we built on such steps called 22 of 50 published cases of selective deposition rightly (44%), where always saying “no selectivity” gets 25."], "members": [{"member": "a disordered RuO₂ layer on Ru(0001), with 3.8 OH per nm² (a model of ruthenium's native oxide)", "r²SCAN+rVV10": -2.24, "rev-vdW-DF2": -1.6, "optB88-vdW": -1.95}, {"member": "amorphous HfO₂ with 6.7 OH per nm²", "note": "It's held by a transfer of charge, with no bond, and so this depends on its coverage.", "r²SCAN+rVV10": -1.17, "rev-vdW-DF2": -0.69, "optB88-vdW": -1.01, "HSE06-D3(BJ)": -1.41}, {"member": "amorphous MoO₃ with 4.1 OH per nm² (a model of molybdenum's native oxide)", "r²SCAN+rVV10": -0.87, "rev-vdW-DF2": -0.64, "optB88-vdW": -0.95, "HSE06-D3(BJ)": -0.68}, {"member": "amorphous Ta₂O₅ with 4.7 OH per nm²", "note": "It's held by a transfer of charge, with no bond, and so this depends on its coverage.", "r²SCAN+rVV10": -1.01, "rev-vdW-DF2": -0.73, "optB88-vdW": -1.04, "HSE06-D3(BJ)": -1.01}, {"member": "amorphous TiO₂ with 4.1 OH per nm²", "r²SCAN+rVV10": -0.99, "rev-vdW-DF2": -0.66, "optB88-vdW": -1.0, "HSE06-D3(BJ)": -1.31}, {"member": "amorphous WO₃ with 4.1 OH per nm² (a model of tungsten's native oxide)", "r²SCAN+rVV10": -0.77, "rev-vdW-DF2": -0.67, "optB88-vdW": -0.96, "HSE06-D3(BJ)": -0.86}, {"member": "bare Co(0001)", "note": "It's held by a transfer of charge, with no bond, and so this depends on its coverage.", "r²SCAN+rVV10": -1.82, "rev-vdW-DF2": -1.36, "optB88-vdW": -1.62}, {"member": "bare Cu(111)", "r²SCAN+rVV10": -2.06, "rev-vdW-DF2": -1.51, "optB88-vdW": -1.82}, {"member": "bare Mo(110)", "note": "It's held by a transfer of charge, with no bond, and so this depends on its coverage.", "r²SCAN+rVV10": -1.66, "rev-vdW-DF2": -1.29, "optB88-vdW": -1.53}, {"member": "bare Pt(111)", "note": "It's held by a transfer of charge, with no bond, and so this depends on its coverage.", "r²SCAN+rVV10": -1.7, "rev-vdW-DF2": -1.38, "optB88-vdW": -1.66}, {"member": "bare Ru(0001)", "note": "It's held by a transfer of charge, with no bond, and so this depends on its coverage.", "r²SCAN+rVV10": -1.66, "rev-vdW-DF2": -1.28, "optB88-vdW": -1.54}, {"member": "bare TiN(100)", "r²SCAN+rVV10": -2.99, "rev-vdW-DF2": -1.98, "optB88-vdW": -2.3}, {"member": "bare cubic TaN(100), distorted", "note": "It's held by a transfer of charge, with no bond, and so this depends on its coverage. Our TaN(100) has only three planes, which may be too few. ", "r²SCAN+rVV10": -1.81, "rev-vdW-DF2": -1.41, "optB88-vdW": -1.7}, {"member": "wurtzite CoO(0001) with 5.7 bridging OH per nm² (a model of cobalt's native oxide)", "note": "It's held by a transfer of charge, with no bond, and so this depends on its coverage. On the cobalt oxide, rev-vdW-DF2 and optB88-vdW nearly close the slab's gap (to 0.1 and 0.2 eV, against 0.9 in r²SCAN+rVV10 and 2.6 in HSE06-D3(BJ)), so their values there deserve less trust. For two layers' loss by heat they put the products 0.4 to 1.1 eV (18 to 36%) below r²SCAN+rVV10's, where HSE06-D3(BJ) put them 0.3 eV above.", "r²SCAN+rVV10": -1.14, "rev-vdW-DF2": -1.04, "optB88-vdW": -1.25, "HSE06-D3(BJ)": -0.6}]}, {"quantity": "the energy of the fastest reaction's top on the full layer, from the reactants, in eV", "methods_and_checks": ["Plane-wave PAW DFT on slabs in the DFT code. Learned potentials proposed the structures, r²SCAN+rVV10 converged them, and any other method is a single point on those. Energies have no zero-point terms. Each member has the fastest of its searched reactions, by transition-state theory at 250 °C and 10 Pa, so the sort can change along the series. A product can fall back until its by-product leaves, or until a further step uses it up, which is assumed to take a second. An H atom that splits off an arriving molecule on a metal is assumed not to return. The layer is one packing in a small periodic cell, on an ideal slab, and a missing molecule repeats in every cell. A real layer has a range of gaps, and boundaries and dirt, and can spread aside to make room. A co-reactant can also change it, as by hydrolysing a silane's remaining ligands. So these numbers don't say whether a real film grows. No barrier in a layer has been checked against a measurement. Forty cases on layers were searched again, from another seed and with twice the effort. In r²SCAN+rVV10, 76 bound states moved by 0.06 eV on average (5% of the binding), and three were lower by 0.2 to 0.9 eV. 126 reactions' tops moved by 0.15 eV (13% of their mean distance from the gas's level): 12 were lower by 0.2 to 1.3 eV, and 14 higher by 0.2 to 1.0. So the fastest rate at 250 °C moved over a hundredfold on 17 of 75 faces. Both searches share their potentials and their rules for sites, and can miss the same path. These are calculated steps on ideal slabs, and no forecast of whether or where a film grows, even where the methods agree. A rule that we built on such steps called 22 of 50 published cases of selective deposition rightly (44%), where always saying “no selectivity” gets 25."], "members": [{"member": "a disordered RuO₂ layer on Ru(0001), with 3.8 OH per nm² (a model of ruthenium's native oxide)", "note": "MoCl₅ → MoCl₄* + Cl*. Its top is a constrained structure, and no saddle.", "r²SCAN+rVV10": -1.99, "rev-vdW-DF2": -1.58, "optB88-vdW": -1.87}, {"member": "amorphous HfO₂ with 6.7 OH per nm²", "note": "O–H* + MoCl₅ → O–MoCl₄* + HCl. Somewhere on its path other bonds changed too, or an inhibitor was pushed up.", "r²SCAN+rVV10": -0.25, "rev-vdW-DF2": 0.32, "optB88-vdW": -0.05, "HSE06-D3(BJ)": -0.39}, {"member": "amorphous MoO₃ with 4.1 OH per nm² (a model of molybdenum's native oxide)", "note": "MoCl₅ → MoCl₄* + Cl*. Its product has a MoOCl₄ with no bond to the face or the layer. Whether that would stay wasn't calculated.", "r²SCAN+rVV10": -0.95, "rev-vdW-DF2": -0.77, "optB88-vdW": -1.07, "HSE06-D3(BJ)": -0.9}, {"member": "amorphous Ta₂O₅ with 4.7 OH per nm²", "note": "O–H* + MoCl₅ → O–MoCl₄* + HCl. Somewhere on its path other bonds changed too, or an inhibitor was pushed up.", "r²SCAN+rVV10": -0.04, "rev-vdW-DF2": 0.08, "optB88-vdW": -0.26, "HSE06-D3(BJ)": -0.05}, {"member": "amorphous TiO₂ with 4.1 OH per nm²", "note": "O–H* + MoCl₅ → O–MoCl₄* + HCl. Its top is a constrained structure, and no saddle.", "r²SCAN+rVV10": -0.41, "rev-vdW-DF2": 0.14, "optB88-vdW": -0.2, "HSE06-D3(BJ)": -0.59}, {"member": "amorphous WO₃ with 4.1 OH per nm² (a model of tungsten's native oxide)", "note": "MoCl₅ → MoCl₄* + Cl*. Its top is a constrained structure, and no saddle. Somewhere on its path other bonds changed too, or an inhibitor was pushed up.", "r²SCAN+rVV10": -0.33, "rev-vdW-DF2": -0.08, "optB88-vdW": -0.41, "HSE06-D3(BJ)": -0.16}, {"member": "bare C54-TiSi₂(001)", "note": "No further reaction was searched, since in the learned potential the precursor reacts freely with the face itself. The products of scission of its Mo–Cl bond didn't keep their bonds as DFT relaxed them."}, {"member": "bare Co(0001)", "note": "MoCl₅ → MoCl₄* + Cl*. Its top is a constrained structure, and no saddle. Its product has a MoCl₄ with no bond to the face or the layer. Whether that would stay wasn't calculated.", "r²SCAN+rVV10": -1.5, "rev-vdW-DF2": -0.9, "optB88-vdW": -1.17}, {"member": "bare Cu(111)", "note": "MoCl₅ → MoCl₄* + Cl*. Its top is a constrained structure, and no saddle. Somewhere on its path inhibitors have moved across the face, with no barrier calculated for that.", "r²SCAN+rVV10": -2.14, "rev-vdW-DF2": -1.64, "optB88-vdW": -1.98}, {"member": "bare Mo(110)", "note": "MoCl₅ → MoCl₄* + Cl*. Its top is a constrained structure, and no saddle. Its product has a MoCl₄ with no bond to the face or the layer. Whether that would stay wasn't calculated.", "r²SCAN+rVV10": -1.22, "rev-vdW-DF2": -0.73, "optB88-vdW": -0.93}, {"member": "bare Pt(111)", "note": "MoCl₅ → MoCl₄* + Cl*.", "r²SCAN+rVV10": 0.73, "rev-vdW-DF2": 0.93, "optB88-vdW": 0.51}, {"member": "bare Ru(0001)", "note": "MoCl₅ → MoCl₄* + Cl*. Its product has a MoCl₄ with no bond to the face or the layer. Whether that would stay wasn't calculated.", "r²SCAN+rVV10": -1.15, "rev-vdW-DF2": -0.55, "optB88-vdW": -0.8}, {"member": "bare TiN(100)", "note": "No attack on the inhibitor was searched, since none of the usual sorts suits it and this precursor. The products of scission of its Mo–Cl bond didn't keep their bonds as DFT relaxed them."}, {"member": "bare cubic TaN(100), distorted", "note": "MoCl₅ → MoCl₄* + Cl*. Its top is a constrained structure, and no saddle. Somewhere on its path inhibitors have moved across the face, with no barrier calculated for that. Somewhere on its path other bonds changed too, or an inhibitor was pushed up. Our TaN(100) has only three planes, which may be too few. ", "rev-vdW-DF2": 0.69, "optB88-vdW": 0.19}, {"member": "wurtzite CoO(0001) with 5.7 bridging OH per nm² (a model of cobalt's native oxide)", "note": "MoCl₅ → MoCl₄* + Cl*. Its top is a constrained structure, and no saddle. Somewhere on its path other bonds changed too, or an inhibitor was pushed up. On the cobalt oxide, rev-vdW-DF2 and optB88-vdW nearly close the slab's gap (to 0.1 and 0.2 eV, against 0.9 in r²SCAN+rVV10 and 2.6 in HSE06-D3(BJ)), so their values there deserve less trust. For two layers' loss by heat they put the products 0.4 to 1.1 eV (18 to 36%) below r²SCAN+rVV10's, where HSE06-D3(BJ) put them 0.3 eV above.", "r²SCAN+rVV10": 0.25, "rev-vdW-DF2": 0.52, "optB88-vdW": 0.29, "HSE06-D3(BJ)": 0.69}]}, {"quantity": "the whole precursor's adsorption energy on the layer with one molecule missing, in eV", "methods_and_checks": ["Plane-wave PAW DFT on slabs in the DFT code. Learned potentials proposed the structures, r²SCAN+rVV10 converged them, and any other method is a single point on those. Energies have no zero-point terms. Each member has the fastest of its searched reactions, by transition-state theory at 250 °C and 10 Pa, so the sort can change along the series. A product can fall back until its by-product leaves, or until a further step uses it up, which is assumed to take a second. An H atom that splits off an arriving molecule on a metal is assumed not to return. The layer is one packing in a small periodic cell, on an ideal slab, and a missing molecule repeats in every cell. A real layer has a range of gaps, and boundaries and dirt, and can spread aside to make room. A co-reactant can also change it, as by hydrolysing a silane's remaining ligands. So these numbers don't say whether a real film grows. No barrier in a layer has been checked against a measurement. Forty cases on layers were searched again, from another seed and with twice the effort. In r²SCAN+rVV10, 76 bound states moved by 0.06 eV on average (5% of the binding), and three were lower by 0.2 to 0.9 eV. 126 reactions' tops moved by 0.15 eV (13% of their mean distance from the gas's level): 12 were lower by 0.2 to 1.3 eV, and 14 higher by 0.2 to 1.0. So the fastest rate at 250 °C moved over a hundredfold on 17 of 75 faces. Both searches share their potentials and their rules for sites, and can miss the same path. These are calculated steps on ideal slabs, and no forecast of whether or where a film grows, even where the methods agree. A rule that we built on such steps called 22 of 50 published cases of selective deposition rightly (44%), where always saying “no selectivity” gets 25."], "members": [{"member": "amorphous HfO₂ with 6.7 OH per nm²", "r²SCAN+rVV10": -1.77, "rev-vdW-DF2": -1.12, "optB88-vdW": -1.49, "HSE06-D3(BJ)": -2.17}, {"member": "amorphous MoO₃ with 4.1 OH per nm² (a model of molybdenum's native oxide)", "r²SCAN+rVV10": -0.91, "rev-vdW-DF2": -0.73, "optB88-vdW": -1.05, "HSE06-D3(BJ)": -0.53}, {"member": "amorphous Ta₂O₅ with 4.7 OH per nm²", "r²SCAN+rVV10": -1.9, "rev-vdW-DF2": -1.4, "optB88-vdW": -1.75, "HSE06-D3(BJ)": -2.13}, {"member": "amorphous TiO₂ with 4.1 OH per nm²", "r²SCAN+rVV10": -1.45, "rev-vdW-DF2": -1.16, "optB88-vdW": -1.36, "HSE06-D3(BJ)": -1.44}, {"member": "amorphous WO₃ with 4.1 OH per nm² (a model of tungsten's native oxide)", "r²SCAN+rVV10": -0.93, "rev-vdW-DF2": -0.7, "optB88-vdW": -1.04, "HSE06-D3(BJ)": -0.98}, {"member": "bare C54-TiSi₂(001)", "r²SCAN+rVV10": -6.09, "rev-vdW-DF2": -5.78, "optB88-vdW": -5.81}, {"member": "bare Co(0001)", "r²SCAN+rVV10": -3.25, "rev-vdW-DF2": -2.36, "optB88-vdW": -2.42}, {"member": "bare Cu(111)", "r²SCAN+rVV10": -3.73, "rev-vdW-DF2": -2.57, "optB88-vdW": -2.74}, {"member": "bare Mo(110)", "r²SCAN+rVV10": -5.07, "rev-vdW-DF2": -4.49, "optB88-vdW": -4.46}, {"member": "bare Pt(111)", "r²SCAN+rVV10": -2.08, "rev-vdW-DF2": -1.53, "optB88-vdW": -1.77}, {"member": "bare Ru(0001)", "r²SCAN+rVV10": -2.78, "rev-vdW-DF2": -2.14, "optB88-vdW": -2.2}, {"member": "bare TiN(100)", "r²SCAN+rVV10": -5.36, "rev-vdW-DF2": -4.52, "optB88-vdW": -4.77}, {"member": "bare cubic TaN(100), distorted", "note": "Our TaN(100) has only three planes, which may be too few. ", "r²SCAN+rVV10": -6.54, "rev-vdW-DF2": -5.8, "optB88-vdW": -5.97}, {"member": "wurtzite CoO(0001) with 5.7 bridging OH per nm² (a model of cobalt's native oxide)", "note": "On the cobalt oxide, rev-vdW-DF2 and optB88-vdW nearly close the slab's gap (to 0.1 and 0.2 eV, against 0.9 in r²SCAN+rVV10 and 2.6 in HSE06-D3(BJ)), so their values there deserve less trust. For two layers' loss by heat they put the products 0.4 to 1.1 eV (18 to 36%) below r²SCAN+rVV10's, where HSE06-D3(BJ) put them 0.3 eV above.", "r²SCAN+rVV10": -3.13, "rev-vdW-DF2": -2.51, "optB88-vdW": -2.81, "HSE06-D3(BJ)": -2.5}]}, {"quantity": "the energy of the fastest reaction's top on the layer with one molecule missing, from the reactants, in eV", "methods_and_checks": ["Plane-wave PAW DFT on slabs in the DFT code. Learned potentials proposed the structures, r²SCAN+rVV10 converged them, and any other method is a single point on those. Energies have no zero-point terms. Each member has the fastest of its searched reactions, by transition-state theory at 250 °C and 10 Pa, so the sort can change along the series. A product can fall back until its by-product leaves, or until a further step uses it up, which is assumed to take a second. An H atom that splits off an arriving molecule on a metal is assumed not to return. The layer is one packing in a small periodic cell, on an ideal slab, and a missing molecule repeats in every cell. A real layer has a range of gaps, and boundaries and dirt, and can spread aside to make room. A co-reactant can also change it, as by hydrolysing a silane's remaining ligands. So these numbers don't say whether a real film grows. No barrier in a layer has been checked against a measurement. Forty cases on layers were searched again, from another seed and with twice the effort. In r²SCAN+rVV10, 76 bound states moved by 0.06 eV on average (5% of the binding), and three were lower by 0.2 to 0.9 eV. 126 reactions' tops moved by 0.15 eV (13% of their mean distance from the gas's level): 12 were lower by 0.2 to 1.3 eV, and 14 higher by 0.2 to 1.0. So the fastest rate at 250 °C moved over a hundredfold on 17 of 75 faces. Both searches share their potentials and their rules for sites, and can miss the same path. These are calculated steps on ideal slabs, and no forecast of whether or where a film grows, even where the methods agree. A rule that we built on such steps called 22 of 50 published cases of selective deposition rightly (44%), where always saying “no selectivity” gets 25."], "members": [{"member": "amorphous HfO₂ with 6.7 OH per nm²", "note": "O–H* + MoCl₅ → O–MoCl₄* + HCl. Its top is a constrained structure, and no saddle. The path was still rising at its top, so the true one may be higher, unless that rise was only the springs' strain. Somewhere on its path other bonds changed too, or an inhibitor was pushed up.", "r²SCAN+rVV10": -1.41, "rev-vdW-DF2": -1.2, "optB88-vdW": -1.5, "HSE06-D3(BJ)": -1.66}, {"member": "amorphous MoO₃ with 4.1 OH per nm² (a model of molybdenum's native oxide)", "note": "O–H* + MoCl₅ → O–MoCl₄* + HCl. Its top is a constrained structure, and no saddle. Its products apart lie higher still.", "r²SCAN+rVV10": -0.48, "rev-vdW-DF2": -0.34, "optB88-vdW": -0.64, "HSE06-D3(BJ)": 0.05}, {"member": "amorphous Ta₂O₅ with 4.7 OH per nm²", "note": "O–H* + MoCl₅ → O–MoCl₄* + HCl.", "r²SCAN+rVV10": -1.33, "rev-vdW-DF2": -0.79, "optB88-vdW": -1.11, "HSE06-D3(BJ)": -1.6}, {"member": "amorphous TiO₂ with 4.1 OH per nm²", "note": "O–H* + MoCl₅ → O–MoCl₄* + HCl. Somewhere on its path other bonds changed too, or an inhibitor was pushed up.", "r²SCAN+rVV10": -0.33, "rev-vdW-DF2": -0.08, "HSE06-D3(BJ)": -0.35}, {"member": "amorphous WO₃ with 4.1 OH per nm² (a model of tungsten's native oxide)", "note": "O–H* + MoCl₅ → O–MoCl₄* + HCl. Its top is a constrained structure, and no saddle. Its products apart lie higher still.", "r²SCAN+rVV10": 0.02, "rev-vdW-DF2": 0.22, "optB88-vdW": -0.11, "HSE06-D3(BJ)": 0.02}, {"member": "bare C54-TiSi₂(001)", "note": "No further reaction was searched, since in the learned potential the precursor reacts freely with the face itself. The products of scission of its Mo–Cl bond didn't keep their bonds as DFT relaxed them."}, {"member": "bare Co(0001)", "note": "MoCl₅ → MoCl₄* + Cl*. It rises to its products."}, {"member": "bare Cu(111)", "note": "MoCl₅ → MoCl₄* + Cl*. Somewhere on its path inhibitors have moved across the face, with no barrier calculated for that.", "r²SCAN+rVV10": -3.52, "rev-vdW-DF2": -2.41, "optB88-vdW": -2.57}, {"member": "bare Mo(110)", "note": "MoCl₅ → MoCl₄* + Cl*, where the product has changes beyond this equation (1 more Cl parted from the Mo). Somewhere on its path other bonds changed too, or an inhibitor was pushed up.", "r²SCAN+rVV10": -4.64, "rev-vdW-DF2": -4.21, "optB88-vdW": -4.12}, {"member": "bare Pt(111)", "note": "MoCl₅ → MoCl₄* + Cl*.", "r²SCAN+rVV10": -1.49, "rev-vdW-DF2": -0.84, "optB88-vdW": -1.03}, {"member": "bare Ru(0001)", "note": "MoCl₅ → MoCl₄* + Cl*.", "r²SCAN+rVV10": -2.25, "rev-vdW-DF2": -1.65, "optB88-vdW": -1.63}, {"member": "bare TiN(100)", "note": "No further reaction was searched, since in the learned potential the precursor reacts freely with the face itself. The products of scission of its Mo–Cl bond didn't keep their bonds as DFT relaxed them."}, {"member": "bare cubic TaN(100), distorted", "note": "No further reaction was searched, since in the learned potential the precursor reacts freely with the face itself. The products of scission of its Mo–Cl bond didn't keep their bonds as DFT relaxed them. Our TaN(100) has only three planes, which may be too few. "}, {"member": "wurtzite CoO(0001) with 5.7 bridging OH per nm² (a model of cobalt's native oxide)", "note": "MoCl₅ → MoCl₄* + Cl*. Somewhere on its path other bonds changed too, or an inhibitor was pushed up. On the cobalt oxide, rev-vdW-DF2 and optB88-vdW nearly close the slab's gap (to 0.1 and 0.2 eV, against 0.9 in r²SCAN+rVV10 and 2.6 in HSE06-D3(BJ)), so their values there deserve less trust. For two layers' loss by heat they put the products 0.4 to 1.1 eV (18 to 36%) below r²SCAN+rVV10's, where HSE06-D3(BJ) put them 0.3 eV above.", "r²SCAN+rVV10": -2.85, "rev-vdW-DF2": -2.48, "optB88-vdW": -2.78, "HSE06-D3(BJ)": -3.13}]}]}